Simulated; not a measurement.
{"series": "Diffusion of V along the Σ3 (112)[1-10] symmetric tilt boundary of metals", "what_changes": "the host", "about": "These values are gathered from the members' own records, and the series may have further members that aren't given here. A pair of members is compared in the methods that have both. The methods disagree on it if two put it in opposite orders, each by more than any stated margin, and it's otherwise too close to tell if one is within that margin. Signs are counted likewise. A percentage is null where the mean size is within the margin. Agreement between methods doesn't show that they're right.", "quantities": [{"quantity": "activation energy in the easiest direction, in eV", "methods_and_checks": ["r²SCAN forms and saddles in the DFT code, from a learned potential's search, with the other methods as single points on those structures, scaled to their own lattices. They're at 0 K, with one defect in a small periodic cell. Each activation energy counts from the lowest state in its own cell, so a boundary that binds the mover can have a higher one than the crystal and still carry more. H, B, C, N and O were made to travel only as interstitials. This sort missed its lab check, of activation energies in metals. Differences between guests in one metal were off by 0.41 eV, or 148% of their measured size. Differences between metals' self-diffusion were off by 0.50 eV, or 54% of their measured size. Most guests' measurements are of the triple product, which includes segregation, and were compared with the route's top over the guest in the perfect crystal. The median of three of our higher-energy boundaries stood for a polycrystal. Each was taken in its easiest direction, though a real polycrystal needs the harder ones too."], "members": [{"member": "Cu (fcc)", "r²SCAN": 1.4, "PBEsol": 1.47, "RPBE": 1.19}, {"member": "Mo (bcc)", "r²SCAN": 4.02, "PBEsol": 3.95, "RPBE": 3.65}], "agreement": {"margin": 0.05, "all methods": {"on_each_member's_sign": {"agree": 2, "disagree": 0}, "on_each_pair's_order": {"agree": 1, "disagree": 0}}, "PBEsol against r²SCAN": {"on_each_member's_sign": {"agree": 2, "disagree": 0}, "on_each_pair's_order": {"agree": 1, "disagree": 0}, "mean_difference": 0.0, "mean_absolute_difference_as_percent_of_the_mean_size": 2.6, "mean_absolute_difference_in_changes_between_members_as_percent_of_their_mean_size": 5.3}, "RPBE against r²SCAN": {"on_each_member's_sign": {"agree": 2, "disagree": 0}, "on_each_pair's_order": {"agree": 1, "disagree": 0}, "mean_difference": -0.29, "mean_absolute_difference_as_percent_of_the_mean_size": 10.7, "mean_absolute_difference_in_changes_between_members_as_percent_of_their_mean_size": 6.1}}}, {"quantity": "segregation energy of the lowest state, in eV (negative where it's bound)", "methods_and_checks": ["r²SCAN forms and saddles in the DFT code, from a learned potential's search, with the other methods as single points on those structures, scaled to their own lattices. They're at 0 K, with one defect in a small periodic cell. Each activation energy counts from the lowest state in its own cell, so a boundary that binds the mover can have a higher one than the crystal and still carry more. H, B, C, N and O were made to travel only as interstitials. This sort missed its lab check, of activation energies in metals. Differences between guests in one metal were off by 0.41 eV, or 148% of their measured size. Differences between metals' self-diffusion were off by 0.50 eV, or 54% of their measured size. Most guests' measurements are of the triple product, which includes segregation, and were compared with the route's top over the guest in the perfect crystal. The median of three of our higher-energy boundaries stood for a polycrystal. Each was taken in its easiest direction, though a real polycrystal needs the harder ones too."], "members": [{"member": "Cu (fcc)", "r²SCAN": -0.16, "PBEsol": -0.13, "RPBE": -0.12}, {"member": "Mo (bcc)", "r²SCAN": 0.06, "PBEsol": 0.05, "RPBE": 0.05}], "agreement": {"margin": 0.05, "all methods": {"on_each_member's_sign": {"agree": 1, "disagree": 0, "too_close_to_tell": 1}, "on_each_pair's_order": {"agree": 1, "disagree": 0}}, "PBEsol against r²SCAN": {"on_each_member's_sign": {"agree": 1, "disagree": 0, "too_close_to_tell": 1}, "on_each_pair's_order": {"agree": 1, "disagree": 0}, "mean_difference": 0.01, "mean_absolute_difference_as_percent_of_the_mean_size": 18.2, "mean_absolute_difference_in_changes_between_members_as_percent_of_their_mean_size": 18.2}, "RPBE against r²SCAN": {"on_each_member's_sign": {"agree": 1, "disagree": 0, "too_close_to_tell": 1}, "on_each_pair's_order": {"agree": 1, "disagree": 0}, "mean_difference": 0.015, "mean_absolute_difference_as_percent_of_the_mean_size": 22.7, "mean_absolute_difference_in_changes_between_members_as_percent_of_their_mean_size": 22.7}}}, {"quantity": "activation energy in the easiest direction less the perfect crystal's, in eV", "methods_and_checks": ["r²SCAN forms and saddles in the DFT code, from a learned potential's search, with the other methods as single points on those structures, scaled to their own lattices. They're at 0 K, with one defect in a small periodic cell. Each activation energy counts from the lowest state in its own cell, so a boundary that binds the mover can have a higher one than the crystal and still carry more. H, B, C, N and O were made to travel only as interstitials. This sort missed its lab check, of activation energies in metals. Differences between guests in one metal were off by 0.41 eV, or 148% of their measured size. Differences between metals' self-diffusion were off by 0.50 eV, or 54% of their measured size. Most guests' measurements are of the triple product, which includes segregation, and were compared with the route's top over the guest in the perfect crystal. The median of three of our higher-energy boundaries stood for a polycrystal. Each was taken in its easiest direction, though a real polycrystal needs the harder ones too."], "members": [{"member": "Cu (fcc)", "r²SCAN": -0.51, "PBEsol": -0.57, "RPBE": -0.46}, {"member": "Mo (bcc)", "r²SCAN": -0.56, "PBEsol": -0.45, "RPBE": -0.44}], "agreement": {"margin": 0.05, "all methods": {"on_each_member's_sign": {"agree": 2, "disagree": 0}, "on_each_pair's_order": {"agree": 0, "disagree": 0, "too_close_to_tell": 1}}, "PBEsol against r²SCAN": {"on_each_member's_sign": {"agree": 2, "disagree": 0}, "on_each_pair's_order": {"agree": 0, "disagree": 0, "too_close_to_tell": 1}, "mean_difference": 0.025, "mean_absolute_difference_as_percent_of_the_mean_size": 15.9, "mean_absolute_difference_in_changes_between_members_as_percent_of_their_mean_size": 340.0}, "RPBE against r²SCAN": {"on_each_member's_sign": {"agree": 2, "disagree": 0}, "on_each_pair's_order": {"agree": 0, "disagree": 0, "too_close_to_tell": 1}, "mean_difference": 0.085, "mean_absolute_difference_as_percent_of_the_mean_size": 15.9, "mean_absolute_difference_in_changes_between_members_as_percent_of_their_mean_size": 140.0}}}, {"quantity": "activation energy of that mover's dilute flux in the easiest direction less the perfect crystal's, in eV (with the segregation energy counted)", "methods_and_checks": ["r²SCAN forms and saddles in the DFT code, from a learned potential's search, with the other methods as single points on those structures, scaled to their own lattices. They're at 0 K, with one defect in a small periodic cell. Each activation energy counts from the lowest state in its own cell, so a boundary that binds the mover can have a higher one than the crystal and still carry more. H, B, C, N and O were made to travel only as interstitials. This sort missed its lab check, of activation energies in metals. Differences between guests in one metal were off by 0.41 eV, or 148% of their measured size. Differences between metals' self-diffusion were off by 0.50 eV, or 54% of their measured size. Most guests' measurements are of the triple product, which includes segregation, and were compared with the route's top over the guest in the perfect crystal. The median of three of our higher-energy boundaries stood for a polycrystal. Each was taken in its easiest direction, though a real polycrystal needs the harder ones too."], "members": [{"member": "Cu (fcc)", "r²SCAN": -0.67, "PBEsol": -0.69, "RPBE": -0.58}, {"member": "Mo (bcc)", "r²SCAN": -0.5, "PBEsol": -0.4, "RPBE": -0.39}], "agreement": {"margin": 0.05, "all methods": {"on_each_member's_sign": {"agree": 2, "disagree": 0}, "on_each_pair's_order": {"agree": 1, "disagree": 0}}, "PBEsol against r²SCAN": {"on_each_member's_sign": {"agree": 2, "disagree": 0}, "on_each_pair's_order": {"agree": 1, "disagree": 0}, "mean_difference": 0.04, "mean_absolute_difference_as_percent_of_the_mean_size": 10.3, "mean_absolute_difference_in_changes_between_members_as_percent_of_their_mean_size": 70.6}, "RPBE against r²SCAN": {"on_each_member's_sign": {"agree": 2, "disagree": 0}, "on_each_pair's_order": {"agree": 1, "disagree": 0}, "mean_difference": 0.1, "mean_absolute_difference_as_percent_of_the_mean_size": 17.1, "mean_absolute_difference_in_changes_between_members_as_percent_of_their_mean_size": 11.8}}}]}